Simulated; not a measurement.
{"material": "amorphous Si₄₈La₂₇Ta₂₀Al₅ oxide", "family": "silicate, aluminate and oxynitride glasses", "design": {"Al": 5, "Mg": 0, "Sr": 0, "La": 27, "Y": 0, "Sc": 0, "Ta": 20, "Ti": 0, "nitrogen": 0}, "nominal_atomic_percent": {"Si": 16.33, "La": 9.18, "Ta": 6.8, "Al": 1.7, "O": 65.99}, "method": "One small cell of this glass, which a learned potential quenched from the melt. r²SCAN in the DFT code relaxed the atoms without spin, in a cell whose volume the potential had set, and HSE06 was run on the result. A gap lies between a cell's highest filled and lowest empty levels at Γ, so tail and defect states count. The formation energy is from the elements' crystals and O₂ and N₂ molecules, with no correction. The quench is many orders of magnitude faster than any real melt's, and the glass has no hydrogen or pores, so a deposited film may be denser or lighter. This composition may crystallise or unmix when it is really melted.", "check_against_measurements": "None of these values has been checked against measurements.", "atoms_in_the_cell": {"Al": 1, "La": 8, "O": 52, "Si": 13, "Ta": 5}, "shows_crystalline_order": false, "formation_energy_ev_per_atom": -3.189, "r2scan_gap_ev": 4.377, "hse06_gap_ev": 5.6, "relaxation": {"converged": true, "steps": 14, "energy_change_ev": -0.224, "largest_force_left_ev_per_angstrom": 0.065}, "structure_from_the_learned_potential": {"cubic_cell_side_angstrom": 10.537, "positions_angstrom": {"Al": [[6.09, 1.037, 4.935]], "La": [[8.815, 9.912, 7.026], [4.921, 4.475, 4.044], [2.749, 6.892, 7.282], [5.83, 2.507, 0.666], [5.378, 6.337, 10.035], [5.034, 9.945, 7.691], [0.582, 10.363, 2.474], [4.379, 8.911, 3.781]], "O": [[7.415, 8.12, 3.448], [5.536, 8.212, 5.917], [9.174, 10.096, 3.625], [9.194, 1.597, 6.297], [3.037, 2.699, 9.003], [0.227, 6.415, 7.386], [3.469, 6.591, 3.738], [1.981, 8.527, 0.623], [7.016, 9.471, 8.909], [4.928, 0.41, 10.259], [9.222, 7.927, 8.834], [7.268, 7.339, 0.231], [0.538, 1.842, 8.66], [9.007, 5.183, 8.948], [9.841, 3.992, 1.622], [1.394, 2.271, 2.55], [1.751, 0.443, 4.665], [1.319, 8.136, 3.182], [10.419, 1.671, 0.66], [4.198, 4.205, 0.41], [3.948, 8.478, 9.257], [4.476, 5.754, 6.142], [9.19, 7.192, 5.32], [9.637, 4.613, 5.841], [3.088, 0.01, 2.239], [2.986, 9.008, 6.059], [1.545, 3.786, 0.286], [8.889, 3.151, 3.822], [4.538, 2.449, 2.623], [9.816, 8.409, 1.103], [2.574, 0.724, 7.301], [7.55, 3.73, 7.33], [7.698, 9.967, 1.366], [6.544, 2.739, 5.0], [2.992, 5.392, 9.025], [6.668, 0.32, 6.407], [6.245, 6.6, 7.878], [3.098, 3.273, 4.639], [6.633, 4.239, 9.75], [1.281, 5.831, 2.332], [0.508, 9.639, 6.675], [0.49, 6.416, 9.992], [9.329, 0.001, 9.45], [6.502, 10.527, 3.581], [4.355, 0.713, 4.801], [1.184, 6.22, 5.074], [4.664, 8.467, 1.446], [7.056, 3.971, 2.101], [2.257, 0.281, 9.922], [8.658, 5.757, 3.178], [6.817, 6.089, 5.077], [8.624, 2.589, 9.486]], "Si": [[8.563, 4.193, 2.626], [10.28, 6.066, 5.849], [1.867, 6.657, 3.623], [1.888, 10.234, 6.143], [7.938, 3.97, 8.873], [8.026, 6.819, 4.202], [9.911, 6.485, 8.817], [5.82, 6.672, 6.345], [9.831, 1.505, 9.659], [7.765, 9.701, 2.984], [2.105, 1.375, 8.751], [2.918, 4.051, 9.957], [0.587, 3.032, 1.34]], "Ta": [[0.753, 7.285, 1.113], [8.131, 8.891, 10.304], [8.396, 3.085, 5.705], [3.1, 1.717, 3.645], [3.688, 9.652, 0.343]]}}, "structure_relaxed_by_dft": {"cubic_cell_side_angstrom": 10.537, "positions_angstrom": {"Al": [[6.101, 1.015, 4.91]], "La": [[8.809, 9.911, 7.02], [4.915, 4.494, 4.122], [2.75, 6.963, 7.401], [5.762, 2.524, 0.659], [5.416, 6.4, 10.02], [5.003, 9.981, 7.681], [0.52, 10.348, 2.537], [4.317, 8.931, 3.711]], "O": [[7.422, 8.094, 3.442], [5.515, 8.245, 5.911], [9.123, 10.1, 3.696], [9.224, 1.595, 6.236], [3.061, 2.639, 9.084], [0.204, 6.446, 7.385], [3.473, 6.551, 3.718], [2.127, 8.296, 0.547], [7.002, 9.445, 8.942], [4.939, 0.375, 10.253], [9.233, 7.952, 8.84], [7.37, 7.339, 0.263], [0.546, 1.868, 8.691], [8.926, 5.217, 8.896], [9.828, 4.013, 1.601], [1.392, 2.326, 2.59], [1.764, 0.446, 4.644], [1.444, 8.198, 3.18], [10.426, 1.677, 0.69], [4.196, 4.242, 0.397], [3.982, 8.394, 9.147], [4.465, 5.794, 6.182], [9.188, 7.182, 5.304], [9.667, 4.614, 5.836], [3.128, 10.488, 2.114], [2.987, 9.055, 6.083], [1.555, 3.789, 0.316], [8.931, 3.126, 3.802], [4.436, 2.552, 2.668], [9.93, 8.453, 1.14], [2.537, 0.777, 7.271], [7.573, 3.673, 7.303], [7.75, 9.927, 1.381], [6.58, 2.714, 4.97], [2.936, 5.355, 9.021], [6.689, 0.296, 6.38], [6.291, 6.631, 7.872], [3.067, 3.28, 4.777], [6.598, 4.2, 9.716], [1.222, 5.859, 2.393], [0.484, 9.668, 6.633], [0.415, 6.356, 10.0], [9.315, 0.039, 9.466], [6.459, 10.49, 3.542], [4.353, 0.757, 4.76], [1.19, 6.272, 5.092], [4.742, 8.432, 1.368], [7.057, 3.906, 2.11], [2.27, 0.184, 9.849], [8.608, 5.721, 3.189], [6.792, 6.095, 5.093], [8.642, 2.617, 9.494]], "Si": [[8.558, 4.162, 2.625], [10.285, 6.068, 5.844], [1.874, 6.692, 3.639], [1.877, 10.257, 6.135], [7.914, 3.955, 8.845], [8.005, 6.801, 4.215], [9.872, 6.484, 8.802], [5.801, 6.719, 6.361], [9.841, 1.529, 9.683], [7.75, 9.674, 2.994], [2.093, 1.347, 8.759], [2.915, 4.036, 9.961], [0.58, 3.044, 1.36]], "Ta": [[0.785, 7.244, 1.08], [8.144, 8.902, 10.29], [8.415, 3.075, 5.672], [3.057, 1.816, 3.715], [3.71, 9.651, 0.363]]}}, "run_times": ["a learned potential's quench at 7 K/ps in LAMMPS, 4 melts to a run, 4 runs (397 atoms): 3,616 to 3,675 s each on 4 vCPUs (AMD EPYC).", "a learned potential's quench of 6 small cells in LAMMPS (80 atoms): 272 s on 4 vCPUs (AMD EPYC).", "r²SCAN relaxation, 6 runs (79 to 80 atoms): 74 to 108 s each on 16 vCPUs (AMD EPYC).", "r²SCAN single point, 6 runs (79 to 80 atoms): 10 to 20 s each on 16 vCPUs (AMD EPYC, Intel Xeon).", "HSE06 single point, 6 runs (79 to 80 atoms): 22 to 63 s each on 16 vCPUs (AMD EPYC, Intel Xeon)."]}